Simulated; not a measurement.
{"formula": "Pt2AsTe", "space_group": "P-6m2", "property": "orbital make-up of the electronic states", "method": {"name": "r²SCAN, with Löwdin's projections of the states", "program": "our DFT code", "known_error": "In our tests on 61 crystals, our DFT code and VASP agreed within 0.05 eV on a centre and 1 point on a share nine times in ten, but another choice of orbitals often changes a share by 10 to 60% of itself, and typically moves a centre by 0.1 eV, or by 0.3 for an early metal's d and 0.7 for a metal's p."}, "notes": ["Our DFT code projects the states on free atoms' orbitals, made orthogonal by Löwdin's method, and our own script averages over energy, so counts and shares are approximate.", "A shell's centre is the mean energy of the middle 80% of its filled states, over all its element's atoms, and its marks are the means around their 10% and 90% points. Its count includes its share of the bonds, so a formally empty shell has one too.", "Energies are from the Fermi level, and states are counted down to −12 eV, or −17 for As 4s, As 4p, Te 5s and Te 5p. A shell may have gaps between its marks, so its centre is a mean and needn't be a level. Weight in a distant band can pull a mark far out, and the centre too.", "Densities of states are of both spins, and are converged to about 5%, except beside narrow peaks and in dips. Those at the Fermi level are averaged over about 0.1 eV, so beside a steep edge they take in its tail.", "The rest of the states lies in shells that aren't named, such as most elements' outer s, or in no orbital, as between the atoms. Most metals' empty p shells aren't projected on, so their neighbours' counts and shares take in part of that weight.", "These states are calculated without spin–orbit coupling, which would split Pt 5d and Te 5p."], "values": {"filled_shells": {"Pt 5d": {"electrons_per_atom": 8.9, "centre_eV": -3.65, "lower_mark_eV": -6.0, "upper_mark_eV": -1.5}, "As 4s": {"electrons_per_atom": 1.8, "centre_eV": -11.21, "lower_mark_eV": -12.5, "upper_mark_eV": -3.3}, "As 4p": {"electrons_per_atom": 3.3, "centre_eV": -4.24, "lower_mark_eV": -6.8, "upper_mark_eV": -0.8}, "Te 5s": {"electrons_per_atom": 1.8, "centre_eV": -12.42, "lower_mark_eV": -13.7, "upper_mark_eV": -4.9}, "Te 5p": {"electrons_per_atom": 4.0, "centre_eV": -4.77, "lower_mark_eV": -7.2, "upper_mark_eV": -0.8}}, "states_at_the_fermi_level_per_eV_per_atom": 0.61, "mean_states_per_eV_per_atom_in_ranges_from_the_fermi_level": {"−1.5 to 0 eV": 0.55, "−0.3 to 0 eV": 0.66, "0 to 0.3 eV": 0.5, "0 to 1.5 eV": 0.44}, "shares_at_the_fermi_level_percent": {"Pt 5d": 43, "Te 5p": 26, "As 4p": 18, "As 4s": 4, "Te 5s": 2, "the rest": 6}, "states_at_the_fermi_level_per_eV_per_atom_of_its_element": {"Pt 5d": 0.52, "As 4s": 0.11, "As 4p": 0.43, "Te 5s": 0.054, "Te 5p": 0.63}}, "structure": {"cell": {"a": 4.063, "c": 5.574}, "sites": [["Pt", "2g", 0, 0, 0.2401], ["As", "1c", "1/3", "2/3", 0], ["Te", "1f", "2/3", "1/3", 0.5]], "relaxed_in": "r²SCAN", "starting_structure": "a guess, made by putting other elements into a known structure and scaling its cell"}, "ground_state": {"method": "r²SCAN", "program": "our DFT code", "energy_above_hull_meV_per_atom": 232, "magnetic_order": "none"}, "notes_on_the_results": {"notes": ["Within 1.5 eV of the Fermi level the density of states, per eV and atom and averaged over about 0.1 eV, is highest (0.65) at −0.20 eV. Within 1.5 eV of the Fermi level it is lowest (0.30) at +0.40 eV."]}, "run_times": {"this_property": ["Our DFT code, r²SCAN single point with density of states (4 atoms, 700 k-points, 4,332-point k-mesh for the density of states): 27 s on 4 vCPUs (AMD EPYC)."]}}